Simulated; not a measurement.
{"reaction": "MoI4 + BH3 → MoHI3 + BH2I", "what": "Exchange of ligands in the gas: I on Mo changes places with H on the B of BH3.", "about": "One reaction of two uncharged molecules in the gas. The first is a precursor for atomic layer or chemical vapour deposition, a fragment of one or the product of its earlier exchanges, and the other a co-reactant, etchant, by-product or radical that it may meet. Such reactions run where doses overlap, and are only analogues of those on a surface. The reaction was listed by rule, so the same pair may react faster in another way, and its molecules may never have been made. Each is taken as a monomer, though some, such as BH3 and many of Al's, dimerise. Formulas show which atoms are joined, and no multiple bonds.", "method": {"program": "PySCF 2.15.1, in Gaussian basis sets with density fitting. Elements beyond Kr have scalar-relativistic core potentials, and lighter ones no relativity.", "search": "The learned potential OrbMol-v2 searched each molecule's shapes, conformers and spins. It sought the path from random guesses with the bonds half made, and by drawing the free molecules together, and followed each saddle down on both sides. Isomers of one complex are taken to interconvert freely.", "structures": "The lowest few forms of each molecule and the lowest path's saddles were relaxed in ωB97X-D3(BJ), in def2-TZVP with def2-SVP on C and H. So were that path's intermediates, and the reactants' complex and the deepest one where the potential binds them by over 34 kJ/mol, in one whole spin. That functional also gave the harmonic vibrations (by finite differences), the dipoles, the Mayer bond orders and the Hirshfeld charges, whose free atoms are spherical, spin-restricted Hartree–Fock ones. A structure that is marked as repeated is ωB97X-V's instead, as are its vibrations.", "energies": "Single points on those structures in def2-TZVPD, with no counterpoise correction. ωB97M-V is the main method, and each molecule has the spin that is lowest in it. Open shells are unrestricted, and so is a singlet saddle, pair's complex or molecule with a partly filled d shell, where ωB97X-D3(BJ) finds that lower. Those states were tested for stability only in that functional, from which the others start. The d⁰ molecules of Cr, Ru and Os were tested too, unless a doubt says otherwise, but are taken as open shells only where all four functionals prefer that by 8 kJ/mol or more, since exact exchange favours it. Other singlet molecules are restricted and untested. r²SCAN has no exact exchange, and usually puts barriers too low. Spin–orbit coupling is left out, but for the levels of free O, OH and halogen atoms, which are from separate first-order PBE0 runs in our DFT code.", "CCSD(T)": "On restricted Hartree–Fock orbitals with a frozen core, in def2-TZVPP, plus MP2's change on going to def2-QZVPP. It isn't extrapolated to a complete basis. Transition metals' outer s and p shells, and the d shells of Ga to Br and In to I, are correlated in these valence bases with no counterpoise correction, which overbinds their saddles and complexes (by up to 26 kJ/mol, or 39%, in a few tests in MP2).", "thermal_terms": "Ideal gases at 1 bar, of rigid rotors with unscaled harmonic vibrations, each in one conformer. The entropy of modes under about 100 cm⁻¹ is damped by Grimme's formula. All the methods share these terms.", "rates": "Transition-state theory from the free reactants over each saddle, with Eckart's tunnelling. That is in series with their meeting, as hard spheres 5 Å across, and with the products' parting, by detailed balance with such a meeting (or for a single product, with its falling apart at kT/h). They're forward rates, in the limit of high pressure, with any complex in a steady state. An error of 10 kJ/mol changes one eightfold at 300 °C. The shared entropies' error can be tenfold too, and isn't in the spread."}, "known_errors": ["Against measurements on small molecules, ωB97M-V missed three of our five marks. Its reaction enthalpies are off by 7 kJ/mol on average (8%) in 27 cases with no transition metal, which passed, and by 20 (24%) in 14 with one, which missed. Its 16 rates of abstraction are off threefold on average, which passed. Its 12 other rates are off twentyfold, and their changes between like cases by 106%, which missed. The worst are its only two of transition metals: Ti(NMe2)4 with NH3 is ten million times too slow, for no known reason, and Fe(CO)4 with H2, which changes spin, 20,000 times too fast. Its 20 activation energies are off by 7 kJ/mol (42%), which missed. In that order CCSD(T), which lacks that Ti case, is off by 6%, 16%, elevenfold, eightfold and 21%. Four more cases have no calculated rate. Nearly all the rates are of silanes and germanes, and none is of Mo, W, Ru, Rh or Ir, nor of an exchange between centres, a silylation, an addition to an oxo or a transfer of O.", "In 47 random cases with a rate, most of them small, a separate search from other random starts gave one over ten times higher in 1 (2%), by 300,000 times, and over ten times lower in 2.", "DFT refines only the potential's lowest saddle for a stage, unless that fails. "], "molecules": {"MoI4": {"spin": "triplet", "other_spins_over_it_kJ_mol": {"singlet, as one determinant that mixes spins (⟨S²⟩ is 1.01 in ωB97M-V), so the pure spin's gap can be twice this": {"ωB97M-V": 33.4, "PW6B95-D3(BJ)": 30.6, "PBE0-D3(BJ)": 33.5, "r²SCAN-D4": 39.8}}, "reacting_bonds": ["Mo–I 2.53 Å, order 1.28"], "charges_e": ["Mo +0.34"], "dipole_D": 0.0, "symmetry_number": 12}, "BH3": {"spin": "singlet", "reacting_bonds": ["B–H 1.20 Å, order 0.98"], "charges_e": ["B +0.18"], "dipole_D": 0.0, "symmetry_number": 6}, "MoHI3": {"spin": "triplet", "other_spins_over_it_kJ_mol": {"singlet, as one determinant that mixes spins (⟨S²⟩ is 1.00 in ωB97M-V), so the pure spin's gap can be twice this": {"ωB97M-V": 38.3, "PW6B95-D3(BJ)": 33.8, "PBE0-D3(BJ)": 36.9, "r²SCAN-D4": 41.6}}, "reacting_bonds": ["Mo–H 1.65 Å, order 0.97"], "charges_e": ["Mo +0.36"], "dipole_D": 0.47, "symmetry_number": 3}, "BH2I": {"spin": "singlet", "reacting_bonds": ["B–I 2.10 Å, order 1.36"], "charges_e": ["B +0.12"], "dipole_D": 0.52, "symmetry_number": 2}}, "reaction_enthalpy_at_298_K_kJ_mol": {"ωB97M-V": 46.3, "PW6B95-D3(BJ)": 62.1, "PBE0-D3(BJ)": 54.5, "r²SCAN-D4": 55.2, "CCSD(T)": 57.2, "range": "15.8 kJ/mol, 29% of their mean size", "signs": "agree"}, "of_which_zero_point_kJ_mol": -0.4, "reaction_entropy_at_298_K_J_mol_K": 39.3, "ωB97M-V_reaction_free_energy_at_1_bar_kJ_mol": {"100 °C": 31.0, "200 °C": 26.1, "300 °C": 21.1, "400 °C": 15.8}, "paths": [{"whole_spin": "triplet", "tries": 64, "path": "The lowest found. A lower one may exist.", "stages": [{"no_barrier": "On the potential the free reactants can fall together into an intermediate with both the old and the new bonds with no barrier. ωB97X-D3(BJ) single points at 17 places on that approach, from -3 to -78 kJ/mol over those molecules in their lowest spins, show none over 4 kJ/mol, though one between two of them wouldn't show, and that functional and basis tend to bind more than ωB97M-V does."}, {"no_barrier": "On the potential the free products can fall together into an intermediate with both the old and the new bonds with no barrier. ωB97X-D3(BJ) single points at 22 places on that approach, from -9 to -174 kJ/mol over those molecules in their lowest spins, show none over 4 kJ/mol, though one between two of them wouldn't show, and that functional and basis tend to bind more than ωB97M-V does."}]}], "rates": {"no_saddle": "The methods enter only by the reaction's free energy, so their agreement says nothing of the rate's error.", "°C": [100, 200, 300, 400], "log10_rate_constant_cm3_per_molecule_and_s": {"ωB97M-V": [-14.0, -12.5, -11.5, -10.8], "PW6B95-D3(BJ)": [-16.2, -14.3, -12.9, -12.0], "PBE0-D3(BJ)": [-15.2, -13.4, -12.2, -11.4], "r²SCAN-D4": [-15.3, -13.5, -12.3, -11.5], "CCSD(T)": [-15.5, -13.7, -12.5, -11.6], "range": [2.2, 1.8, 1.4, 1.2]}, "ωB97M-V_log10_chance_per_collision": [-4.8, -3.3, -2.4, -1.7], "ωB97M-V_limited_at_300_°C_by": "the products' parting, so this is only a ceiling, and the need to line up can make the real rate far lower"}, "run_times": ["search over shapes, conformers and spins, with the learned potential OrbMol-v2, 4 runs (4 to 5 atoms): 11 to 14 s each on 4 vCPUs (AMD EPYC, Intel Xeon).", "ωB97X-D3(BJ) relaxations and vibrations, and single points in four functionals, in PySCF, 2 runs (5 atoms): 1,885 to 7,653 s each on 16 vCPUs (AMD EPYC).", "ωB97X-D3(BJ) relaxations and vibrations, and single points in four functionals, in PySCF, 2 runs (4 atoms): 14 to 46 s each on 4 vCPUs (AMD EPYC).", "search for a reaction's path, with the learned potential OrbMol-v2 (9 atoms): 168 s on 16 vCPUs (AMD EPYC).", "ωB97X-D3(BJ) single points along a path, in PySCF, 2 runs (9 atoms): 1,985 to 2,322 s each on 8 vCPUs (AMD EPYC).", "ωB97X-D3(BJ) relaxation of a complex, its vibrations, and single points in four functionals, in PySCF, 2 runs (9 atoms): 2,501 to 3,484 s each on 8 vCPUs (AMD EPYC, Intel Xeon).", "ωB97X-V relaxation of a complex, its vibrations, and single points in four functionals, in PySCF (9 atoms): 1,017 s on 32 vCPUs (AMD EPYC).", "CCSD(T) in a triple-zeta basis, and MP2 in that and a quadruple-zeta one, in PySCF (5 atoms): 5,067 s on 32 vCPUs (AMD EPYC).", "CCSD(T) in a triple-zeta basis, and MP2 in that and a quadruple-zeta one, in PySCF, 2 runs (4 atoms): 5 to 20 s each on 4 vCPUs (AMD EPYC).", "CCSD(T) in a triple-zeta basis, and MP2 in that and a quadruple-zeta one, in PySCF (5 atoms): 3,852 s on 16 vCPUs (Intel Xeon)."]}